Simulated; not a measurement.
{"formula": "NaGdSiS4", "space_group": "P2_1", "property": "band gap", "method": {"name": "HSE06, without phonons or spin–orbit coupling", "program": "dft", "known_error": "In our tests on 150 semiconductors to which it gave 1 to 4 eV, HSE06 missed the measured gap by 0.3 eV on average, and was up to about 1 eV too narrow in ionic ones."}, "notes": ["HSE06's band edges were sought on its k-mesh, at points where the ground state's bands lie at or near their edges, and where its own levels pointed to a narrower gap. So a place that symmetry doesn't fix is usually taken from those bands, and is only rough.", "HSE06 with spin–orbit coupling isn't set up here for magnets.", "Coordinates of k are in the reciprocal axes of the conventional cell.", "The remaining notes are on the crystal's structure and ground state.", "r²SCAN can choose the wrong magnetic order, or give one to a crystal that really has none."], "caution": "The crystal's structure or ground state is in some doubt; see the notes after the results.", "structure": {"cell": {"a": 6.42, "b": 6.627, "c": 7.852, "beta": 106.25}, "sites": [["Na", "2a", 0.2367, 0, 0.4377], ["Gd", "2a", 0.2749, 0.9751, 0.9471], ["Si", "2a", 0.2687, 0.4387, 0.1898], ["S", "2a", 0.0654, 0.4221, 0.3561], ["S", "2a", 0.0841, 0.3888, 0.9223], ["S", "2a", 0.4641, 0.7038, 0.2258], ["S", "2a", 0.4888, 0.7102, 0.7556]], "relaxed_in": "r²SCAN", "starting_structure": "a guess, made by putting other elements into another crystal's structure, and relaxing or resizing it with learned potentials"}, "values": {"band_gap_eV": 3.73, "gap_type": "indirect", "valence_top_at": "near k = (0.41, 0, −0.59)", "conduction_bottom_at": "zone-boundary point k = (0.5, 0, 0)", "least_direct_gap_eV": 3.82, "least_direct_gap_at": "zone-boundary point k = (0.5, 0, −0.5)", "band_gap_with_spin_orbit_eV": null}, "ground_state": {"method": "r²SCAN", "program": "dft", "energy_above_hull_meV_per_atom": 0, "band_gap_eV": 2.9, "magnetic_order": "antiferromagnetic", "kind_of_order_is_decided_in_this_method": false}, "notes_on_the_results": {"notes": ["The remaining notes are on the crystal's structure and ground state.", "The magnetic order is undecided, since the lowest states are too close to rank with confidence.", "The gap depends on the order: in r²SCAN and on the same k-points, another state, with a net moment of 7.0 μB per formula unit, has a gap that is 0.06 eV narrower."]}, "run_times": {"this_property": ["HSE06 single point with band energies (14 atoms, 24 k-points, bands at 6 k-points, spin-polarised): 98 s on 16 vCPUs (Intel Xeon)."]}}